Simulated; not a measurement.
{"formula": "Sc7InS5", "space_group": "Cmcm", "property": "plasma frequency and Fermi velocity", "method": {"name": "r²SCAN", "program": "The DFT code and BoltzTraP2 26.3.1", "known_error": "In our tests on 28 metals, its plasma frequencies missed the measured ones by 13% in the median and were mostly too high, most of all in the magnets Fe and FeSn, at 1.7 and 2.6 times the measured."}, "notes": ["BoltzTraP2 interpolated the bands from 603 irreducible k-points. The sums over the Fermi surface are at 300 K, without spin–orbit coupling. The plasma frequency is Drude's, unscreened. All electrons are taken to have one mean free path λ, which isn't calculated. Correlations that make electrons heavier are left out."], "structure": {"cell": {"a": 3.684, "b": 12.287, "c": 22.036}, "sites": [["Sc", "4c", 0, 0.4935, 0.25], ["Sc", "8f", 0, 0.092, 0.6105], ["Sc", "8f", 0, 0.1755, 0.1722], ["Sc", "8f", 0, 0.3617, 0.5351], ["In", "4c", 0, 0.8062, 0.25], ["S", "4a", 0, 0, 0], ["S", "8f", 0, 0.2742, 0.0711], ["S", "8f", 0, 0.4547, 0.639]], "relaxed_in": "r²SCAN", "starting_structure": "a guess, made by putting other elements into another crystal's structure, and relaxing or resizing it with learned potentials"}, "values": {"plasma_frequency_eV": 2.39, "rms_fermi_velocity_1e5_m_per_s": 2.62, "resistivity_times_mean_free_path_1e-16_ohm_m2": 24.6, "lowest_plasma_frequency_eV": 1.93, "highest_plasma_frequency_eV": 2.8, "resistivity_times_mean_free_path_along_best_axis_1e-16_ohm_m2": 17.8, "resistivity_times_mean_free_path_along_worst_axis_1e-16_ohm_m2": 36.4}, "ground_state": {"method": "r²SCAN", "program": "dft", "energy_above_hull_meV_per_atom": 6, "magnetic_order": "none"}, "notes_on_the_results": {"notes": ["The plasma frequency is 2.80 eV along a, 2.36 along b and 1.93 along c, with a root mean square of 2.39. On their own k-mesh, these sums have 0.61 states per eV and atom at the Fermi level.", "The resistivity times λ is 17.8 × 10⁻¹⁶ Ω m² along a, 26.0 along b and 36.4 along c, with a harmonic mean of 24.6."]}, "run_times": {"this_property": ["r²SCAN single point with band energies, 7 runs (26 atoms, 96 k-points): from 29 s (bands at 54 k-points) to 2.5 min (bands at 603 k-points) on 16 vCPUs (AMD EPYC), summing to 9.6 min.", "BoltzTraP2, band interpolation and Boltzmann transport, 4 runs (26 atoms, 14 bands): from 4 s (54 irreducible k-points) to 6 s (603 irreducible k-points) on 4 vCPUs (AMD EPYC), summing to 19 s.", "Together these used 2.6 vCPU-hours."]}}